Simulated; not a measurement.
{"material": "P4₂/mnm TaO₂(101) on F-43m ScPtSb(110)", "family": "metals on semiconductors and insulators", "design": {"substrate": "ScPtSb", "film": "TaO2", "fit": 1}, "method": "One abrupt interface between two stoichiometric slabs in vacuum, at 0 K, with the film strained to the substrate. Indices are on the axes of each space group's standard setting. Each crystal was relaxed beforehand in r²SCAN+rVV10 in VASP. The learned potential PET-MAD ranked its faces and endings, and with D3 chose the arrangement, and but for magnetic metals and some other magnets set the film's thinning and inner displacements and each slab's far face, which DFT holds as they are. r²SCAN+rVV10 in our DFT code (PAW, 480 eV, dipole correction) relaxed up to 6 Å on each side of the interface, and the same atoms of each slab alone, for up to three pairs of endings. The values are those of the pair with the highest work of separation less the cost of its two cuts, which is the potential's less what the bare slabs gain in DFT. Band edges are those of the unstrained bulk crystals in HSE06, plus any spin–orbit shift from r²SCAN in VASP, lined up by the atoms' potentials in each slab's middle, and followed to the interface along any field there.", "check_against_measurements": {"summary": "The barriers were compared with published measurements on 249 pairs, whatever face was measured and with a pair's two barriers related by its measured gap, and were 0.45 eV off for electrons and 0.53 for holes (root mean square), with the largest misses on wide gaps. Their differences between two substrates under one metal beat predicting none, though for electrons only narrowly without the gaps of over 5 eV, but those between two metals on one substrate didn't: they were 0.44 eV off against 0.38, though 70% of those measured at 0.2 eV or more had the right sign. The works were compared with those of 62 pairs, mostly from liquid drops on ceramics or glass and then raised by 28% (the median by which the solid metals' calculated surface energies exceed their liquids' measured surface tensions), and were 0.76 J/m² too high on average, most of all on nitrides, SiC and diamond, and their differences were worse than predicting none (1.04 against 0.54 J/m²). The dipole is unchecked. Where two metals' barriers were calculated to differ by 0.65 eV or more, the measured difference was typically a third of that, so a ranking of metals is the calculation's, and may not hold in real contacts. The 25 electron barriers that were calculated at 0.6 eV or less, with 1.5 eV or more for holes, were 0.5 eV too low on average. About a fifth of the library was added after this comparison: most of its magnets, ordered alloys and semimetals, every crystal of over 24 atoms, and those with Pr, Nd or a noble gas. Eleven electron barriers with those metals, seven of them Cr's, were then 0.77 eV off, or 0.43 without Cr on BN, which was 2.2 eV too low. Three more were stopped unfinished.", "properties": {"electron barrier": {"bar": "missed, with an error in a change of substrate of 0.63 eV, against a bar of 0.40 and 1.31 for predicting no change", "least_change_taken_as_resolved": "0.65 eV"}, "hole barrier": {"bar": "missed, with an error in a change of substrate of 0.80 eV, against a bar of 0.40 and 1.71 for predicting no change", "least_change_taken_as_resolved": "0.8 eV"}}, "failed": {"a barrier's change between two metals on one substrate": "an error of 0.44 eV, against a bar of 0.40 and 0.38 for predicting no change", "work of separation": "an error in a change of 1.04 J/m², against a bar of 0.45 and 0.54 for predicting no change"}}, "known_limit": "Against measurements of liquid metals on crystals with a gap, this method's works of separation did worse than predicting no change. They are those of ideal, clean faces, and can be many times the measured ones, above all on diamond, SiC and nitrides. Our DFT code often warns that a k-mesh, which is shifted off Γ, lacks the crystal's symmetry. For 107 bulk crystals with that warning, the HSE06 gaps were within 0.1 eV of VASP's. Its effect on the slabs is untested.", "warnings": ["Nothing tests how far the two crystals would react in time, or whether this interface could be grown. Other faces, endings or oxygen contents can give very different values."], "caution": "Some of these results are doubtful; see the notes after them.", "substrate": {"formula": "ScPtSb", "space_group": "F-43m", "lattice_lengths_A": [6.338, 6.338, 6.338], "face": "(110)", "cells_in_the_ending": 1, "outer_planes_before_relaxing": "ScPtSb, ScPtSb at 2.2 Å", "on_the_relaxed_bare_face": "each element's outermost atom lies at a depth of 0.0 Å for Sb, 0.3 Å for Sc and 0.4 Å for Pt", "hse06_gap_eV": 0.78, "r2scan_rvv10_gap_without_spin_orbit_coupling_eV": 0.75, "spin_orbit_coupling_included": true, "bare_ionisation_energy_eV": 4.01, "bare_electron_affinity_eV": 3.23}, "film": {"formula": "TaO2", "space_group": "P4_2/mnm", "lattice_lengths_A": [4.948, 4.948, 2.853], "face": "(101)", "cells_in_the_ending": 1, "outer_planes_before_relaxing": "O₂, Ta₂ at 0.7 Å, O₂ at 1.4 Å, O₂ at 2.5 Å", "on_the_relaxed_bare_face": "each element's outermost atom lies at a depth of 0.0 Å for O and 1.1 Å for Ta", "note": "The lattice lengths are the unstrained crystal's, and the bare levels the strained film's.", "bare_work_function_eV": 4.5}, "fit": "4 cells of TaO₂(101) on 4 of ScPtSb(110), with [1-1-1] along [1-1-2], in 113.6 Å² and 240 atoms; the film is strained by +3.0% and −2.4% in the plane and +0.2% along its normal", "values": {"electron_barrier_eV": 1.01, "hole_barrier_eV": -0.23, "work_of_separation_J_per_m2": 1.49, "shortest_distance_across_A": 2.04, "interface_dipole_eV": 0.26}, "standard_errors": {"electron_barrier_eV": 0.23, "hole_barrier_eV": 0.23, "interface_dipole_eV": 0.23}, "definitions": {"electron_barrier_eV": "The substrate's conduction edge less the Fermi level.", "hole_barrier_eV": "The Fermi level less the substrate's valence edge.", "work_of_separation_J_per_m2": "The energy to part the interface into two relaxed slabs, with the film still strained.", "shortest_distance_across_A": "The shortest distance between an atom of the substrate and one of the film.", "interface_dipole_eV": "How far joining raises the film's levels against the substrate's, from where a common vacuum level puts them.", "standard_errors": "Rough allowances for tied endings, a field in a slab, charge in r²SCAN's bands or a semimetal's gap on the k-mesh. They aren't statistical, and leave out the method's own error."}, "search": ["the learned potential PET-MAD, with D3's dispersion, relaxed 32 placings, and has a work of separation of 1.71 J/m² for this one", "ScPtSb ends, before relaxing and in one cell of its face, in ScPtSb, ScPtSb at 2.2 Å", "TaO₂ ends, before relaxing and in one cell of its face, in O₂, Ta₂ at 0.7 Å, O₂ at 1.4 Å, O₂ at 2.5 Å"], "other_endings": [], "bonding": "shortest distance across 2.04 Å (O–Sc, the film's atom first); contacts within 1.17 times their covalent radii and 0.7 Å of both atoms' shortest: O–Sc 3.5 per nm² at 2.04–2.37 Å, Ta–Pt 4.4 per nm² at 2.51–3.04 Å, Ta–Sb 3.5 per nm² at 2.82–3.01 Å, Ta–Sc 0.9 per nm² at 3.28 Å", "structure": {"cell_A": [[4.482, 6.338, 0.0], [-13.446, 6.338, 0.0], [0.0, 0.0, 48.0]], "symbols": "Sc Pt Sb Sc Pt Sb Sc Pt Sb Sc Pt Sb Sc Pt Sb Sc Pt Sb Sc Pt Sb Sc Pt Sb Sc Pt Sb Sc Pt Sb Sc Pt Sb Sc Pt Sb Sc Pt Sb Sc Pt Sb Sc Pt Sb Sc Pt Sb Sc Pt Sb Sc Pt Sb Sc Pt Sb Sc Pt Sb Sc Pt Sb Sc Pt Sb Sc Pt Sb Sc Pt Sb Sc Pt Sb Sc Pt Sb Sc Pt Sb Sc Pt Sb Sc Pt Sb Sc Pt Sb Sc Pt Sb Sc Pt Sb Sc Pt Sb Sc Pt Sb Sc Pt Sb Sc Pt Sb Sc Pt Sb Sc Pt Sb Sc Pt Sb Sc Pt Sb O O Ta Ta O O O O Ta Ta O O O O Ta Ta O O O O Ta Ta O O O O Ta Ta O O O O Ta Ta O O O O Ta Ta O O O O Ta Ta O O O O Ta Ta O O O O Ta Ta O O O O Ta Ta O O O O Ta Ta O O O O Ta Ta O O O O Ta Ta O O O O Ta Ta O O O O Ta Ta O O O O Ta Ta O O O O Ta Ta O O O O Ta Ta O O O O Ta Ta O O", "substrate_atoms": 120, "positions_from_the_learned_potential_A": [[-6.72, 9.42, 7.43], [-8.96, 7.84, 7.51], [-6.72, 6.24, 7.15], [-8.96, 6.32, 9.56], [-6.73, 11.08, 9.58], [-8.96, 9.52, 9.58], [-6.72, 9.51, 11.82], [-8.96, 7.92, 11.82], [-6.72, 6.34, 11.82], [-8.96, 6.34, 14.06], [-6.72, 11.09, 14.06], [-8.96, 9.51, 14.06], [-6.72, 9.51, 16.3], [-8.96, 7.92, 16.3], [-6.72, 6.34, 16.3], [-8.96, 6.34, 18.54], [-6.72, 11.09, 18.54], [-8.96, 9.51, 18.54], [-6.72, 9.51, 20.78], [-8.96, 7.92, 20.78], [-6.72, 6.34, 20.78], [-8.97, 6.34, 23.05], [-6.74, 11.08, 23.01], [-8.98, 9.48, 23.04], [-6.77, 9.46, 25.21], [-8.98, 7.86, 25.33], [-6.69, 6.36, 25.32], [-8.95, 6.4, 27.82], [-6.76, 10.99, 27.44], [-9.09, 9.44, 27.57], [-2.24, 9.42, 7.43], [-4.48, 7.84, 7.51], [-2.24, 6.24, 7.15], [-4.48, 6.32, 9.56], [-6.73, 4.74, 9.58], [-4.48, 9.52, 9.58], [-2.24, 9.51, 11.82], [-4.48, 7.92, 11.82], [-2.24, 6.34, 11.82], [-4.48, 6.34, 14.06], [-6.72, 4.75, 14.06], [-4.48, 9.51, 14.06], [-6.72, 3.17, 16.3], [-4.48, 7.92, 16.3], [-2.24, 6.34, 16.3], [-4.48, 6.34, 18.54], [-6.72, 4.75, 18.54], [-4.48, 9.51, 18.54], [-6.72, 3.17, 20.78], [-4.48, 7.92, 20.78], [-2.24, 6.34, 20.78], [-4.48, 6.35, 23.01], [-6.71, 4.79, 23.02], [-4.47, 9.54, 22.98], [-6.65, 3.22, 25.2], [-4.47, 7.97, 25.18], [-2.24, 6.38, 25.19], [-4.4, 6.66, 27.61], [-6.64, 4.96, 27.67], [-4.37, 9.8, 27.19], [-11.2, 9.42, 7.43], [0.0, 1.5, 7.51], [-11.2, 6.24, 7.15], [-8.96, 12.66, 9.56], [2.24, 4.74, 9.58], [0.0, 3.18, 9.58], [2.24, 3.17, 11.82], [0.0, 1.58, 11.82], [-11.2, 6.34, 11.82], [0.0, 0.0, 14.06], [2.24, 4.75, 14.06], [0.0, 3.17, 14.06], [2.24, 3.17, 16.3], [0.0, 1.58, 16.3], [-11.2, 6.34, 16.3], [0.0, 0.0, 18.54], [2.24, 4.75, 18.54], [0.0, 3.17, 18.54], [2.24, 3.17, 20.78], [0.0, 1.58, 20.78], [-11.2, 6.34, 20.78], [-8.97, 12.66, 23.02], [2.24, 4.74, 23.03], [-0.01, 3.15, 23.03], [2.21, 3.14, 25.27], [-0.01, 1.53, 25.26], [-11.21, 6.31, 25.27], [-8.93, 12.55, 27.54], [2.11, 4.66, 27.4], [-0.16, 3.09, 27.49], [-2.24, 3.08, 7.43], [0.0, 7.84, 7.51], [2.24, 6.24, 7.15], [0.0, 6.32, 9.56], [-2.24, 4.74, 9.58], [-4.48, 3.18, 9.58], [-2.24, 3.17, 11.82], [-0.0, 7.92, 11.82], [2.24, 6.34, 11.82], [0.0, 6.34, 14.06], [-2.24, 4.75, 14.06], [-4.48, 3.17, 14.06], [-2.24, 3.17, 16.3], [-0.0, 7.92, 16.3], [2.24, 6.34, 16.3], [0.0, 6.34, 18.54], [-2.24, 4.75, 18.54], [-4.48, 3.17, 18.54], [-2.24, 3.17, 20.78], [-0.0, 7.92, 20.78], [2.24, 6.34, 20.78], [0.01, 6.32, 22.99], [-2.24, 4.75, 22.99], [-4.47, 3.18, 22.98], [-2.25, 3.2, 25.26], [0.02, 7.9, 25.18], [2.23, 6.33, 25.27], [-0.05, 6.35, 27.47], [-2.36, 4.97, 27.48], [-4.49, 3.21, 27.34], [0.82, 6.97, 40.85], [-0.91, 1.56, 40.67], [-0.67, 7.7, 39.97], [2.6, 6.46, 40.0], [-9.04, 11.97, 39.58], [1.67, 4.62, 39.5], [2.18, 7.29, 38.23], [0.47, 1.93, 38.25], [-3.93, 1.97, 37.73], [3.99, 6.55, 37.72], [0.27, 4.59, 36.83], [3.16, 4.93, 36.92], [-0.66, 1.29, 35.91], [0.93, 7.36, 35.84], [-2.18, 2.43, 35.11], [0.07, 5.6, 35.11], [1.85, 5.09, 34.47], [-8.64, 11.82, 34.54], [0.67, 1.77, 33.36], [-2.2, 1.33, 33.38], [-0.88, 2.9, 32.77], [1.58, 5.99, 32.54], [3.5, 5.57, 32.01], [0.71, 4.17, 32.11], [0.97, 6.98, 30.98], [-0.66, 1.96, 30.92], [0.99, 3.47, 30.12], [3.0, 6.66, 30.31], [-8.59, 12.41, 29.62], [2.2, 4.88, 29.92], [-5.91, 10.14, 40.85], [-7.64, 4.73, 40.67], [-7.39, 10.87, 39.97], [-4.12, 9.63, 40.0], [-2.32, 8.8, 39.58], [-5.05, 7.79, 39.5], [-4.54, 10.46, 38.23], [-6.26, 5.1, 38.25], [-10.65, 5.14, 37.73], [-2.73, 9.72, 37.72], [-6.45, 7.76, 36.83], [-3.57, 8.1, 36.92], [-7.38, 4.46, 35.91], [-5.8, 10.53, 35.84], [-8.9, 5.6, 35.11], [-6.66, 8.77, 35.11], [-4.89, 8.3, 34.39], [-1.97, 8.67, 34.5], [-6.1, 5.01, 33.43], [-8.86, 4.64, 33.38], [-7.42, 6.05, 32.42], [-5.21, 9.21, 32.47], [-3.46, 8.66, 31.91], [-6.12, 7.56, 32.02], [-5.53, 10.11, 30.77], [-7.5, 4.81, 30.88], [-6.02, 6.25, 30.07], [-3.6, 9.5, 29.83], [-1.92, 8.79, 29.67], [-4.65, 7.64, 29.48], [-11.51, 8.55, 40.85], [-8.76, 9.48, 40.67], [0.45, 2.95, 39.97], [-9.73, 8.04, 40.0], [-7.92, 7.21, 39.58], [-10.66, 6.21, 39.5], [-10.15, 8.88, 38.23], [-7.38, 9.85, 38.25], [1.67, 3.55, 37.73], [-8.33, 8.13, 37.72], [-12.05, 6.17, 36.83], [-9.17, 6.52, 36.92], [-8.5, 9.21, 35.91], [-11.4, 8.94, 35.84], [-10.02, 10.35, 35.11], [-12.26, 7.18, 35.11], [-10.42, 6.62, 34.5], [-7.62, 7.0, 34.45], [-6.97, 9.72, 33.4], [-9.99, 9.26, 33.33], [-8.62, 10.74, 32.81], [-10.94, 7.52, 32.73], [-9.01, 7.16, 31.98], [-11.64, 5.81, 31.99], [-11.15, 8.55, 30.92], [-8.32, 9.91, 30.9], [-6.91, 11.44, 29.93], [-9.16, 8.28, 30.24], [-7.61, 7.36, 29.66], [-10.11, 6.5, 29.67], [-4.79, 5.38, 40.85], [-2.03, 6.31, 40.67], [-6.27, 6.12, 39.97], [-3.0, 4.87, 40.0], [-1.2, 4.04, 39.58], [-3.93, 3.04, 39.5], [-3.42, 5.71, 38.23], [-0.65, 6.68, 38.25], [-5.05, 6.72, 37.73], [-1.61, 4.96, 37.72], [-5.33, 3.0, 36.83], [-2.45, 3.35, 36.92], [-1.78, 6.04, 35.91], [-4.68, 5.77, 35.84], [-3.3, 7.18, 35.11], [-5.54, 4.01, 35.11], [-3.7, 3.45, 34.48], [-0.8, 3.91, 34.56], [-0.34, 6.47, 33.38], [-3.41, 6.1, 33.39], [-1.96, 7.53, 32.75], [-4.25, 4.36, 32.7], [-2.32, 4.03, 32.14], [-5.09, 2.63, 32.07], [-4.49, 5.29, 30.89], [-1.9, 6.6, 31.0], [-0.1, 8.3, 30.04], [-2.4, 4.99, 30.06], [-0.61, 4.51, 30.0], [-3.27, 3.23, 30.02]], "relaxed_positions_A": [[-6.72, 9.42, 7.43], [-8.96, 7.84, 7.51], [-6.72, 6.24, 7.15], [-8.96, 6.32, 9.56], [-6.73, 11.08, 9.58], [-8.96, 9.52, 9.58], [-6.72, 9.51, 11.82], [-8.96, 7.92, 11.82], [-6.72, 6.34, 11.82], [-8.96, 6.34, 14.06], [-6.72, 11.09, 14.06], [-8.96, 9.51, 14.06], [-6.72, 9.51, 16.3], [-8.96, 7.92, 16.3], [-6.72, 6.34, 16.3], [-8.96, 6.34, 18.54], [-6.72, 11.09, 18.54], [-8.96, 9.51, 18.54], [-6.72, 9.51, 20.78], [-8.96, 7.92, 20.78], [-6.72, 6.34, 20.78], [-8.97, 6.35, 23.05], [-6.73, 11.09, 23.0], [-8.97, 9.48, 23.04], [-6.74, 9.48, 25.22], [-8.98, 7.89, 25.33], [-6.71, 6.36, 25.33], [-8.98, 6.49, 27.9], [-6.71, 11.06, 27.49], [-9.04, 9.5, 27.53], [-2.24, 9.42, 7.43], [-4.48, 7.84, 7.51], [-2.24, 6.24, 7.15], [-4.48, 6.32, 9.56], [-6.73, 4.74, 9.58], [-4.48, 9.52, 9.58], [-2.24, 9.51, 11.82], [-4.48, 7.92, 11.82], [-2.24, 6.34, 11.82], [-4.48, 6.34, 14.06], [-6.72, 4.75, 14.06], [-4.48, 9.51, 14.06], [-6.72, 3.17, 16.3], [-4.48, 7.92, 16.3], [-2.24, 6.34, 16.3], [-4.48, 6.34, 18.54], [-6.72, 4.75, 18.54], [-4.48, 9.51, 18.54], [-6.72, 3.17, 20.78], [-4.48, 7.92, 20.78], [-2.24, 6.34, 20.78], [-4.48, 6.36, 23.01], [-6.71, 4.79, 23.02], [-4.47, 9.55, 22.98], [-6.67, 3.21, 25.22], [-4.46, 7.97, 25.16], [-2.24, 6.36, 25.18], [-4.36, 6.68, 27.53], [-6.65, 5.05, 27.74], [-4.37, 9.8, 27.26], [-11.2, 9.42, 7.43], [0.0, 1.5, 7.51], [-11.2, 6.24, 7.15], [-8.96, 12.66, 9.56], [2.24, 4.74, 9.58], [0.0, 3.18, 9.58], [2.24, 3.17, 11.82], [0.0, 1.58, 11.82], [-11.2, 6.34, 11.82], [0.0, 0.0, 14.06], [2.24, 4.75, 14.06], [0.0, 3.17, 14.06], [2.24, 3.17, 16.3], [0.0, 1.58, 16.3], [-11.2, 6.34, 16.3], [0.0, 0.0, 18.54], [2.24, 4.75, 18.54], [0.0, 3.17, 18.54], [2.24, 3.17, 20.78], [0.0, 1.58, 20.78], [-11.2, 6.34, 20.78], [-8.97, 12.66, 23.03], [2.24, 4.74, 23.04], [-0.01, 3.15, 23.03], [2.21, 3.15, 25.29], [-0.0, 1.53, 25.26], [-11.19, 6.3, 25.28], [-8.91, 12.57, 27.59], [2.09, 4.68, 27.44], [-0.19, 3.12, 27.45], [-2.24, 3.08, 7.43], [0.0, 7.84, 7.51], [2.24, 6.24, 7.15], [0.0, 6.32, 9.56], [-2.24, 4.74, 9.58], [-4.48, 3.18, 9.58], [-2.24, 3.17, 11.82], [0.0, 7.92, 11.82], [2.24, 6.34, 11.82], [0.0, 6.34, 14.06], [-2.24, 4.75, 14.06], [-4.48, 3.17, 14.06], [-2.24, 3.17, 16.3], [0.0, 7.92, 16.3], [2.24, 6.34, 16.3], [0.0, 6.34, 18.54], [-2.24, 4.75, 18.54], [-4.48, 3.17, 18.54], [-2.24, 3.17, 20.78], [0.0, 7.92, 20.78], [2.24, 6.34, 20.78], [0.01, 6.32, 23.0], [-2.24, 4.74, 22.99], [-4.48, 3.17, 22.99], [-2.27, 3.21, 25.25], [0.02, 7.9, 25.2], [2.23, 6.33, 25.3], [-0.1, 6.37, 27.5], [-2.38, 5.0, 27.5], [-4.53, 3.25, 27.34], [0.83, 7.14, 40.84], [-0.9, 1.73, 40.67], [-0.65, 7.87, 39.97], [2.62, 6.63, 40.0], [-9.02, 12.13, 39.58], [1.69, 4.79, 39.49], [2.2, 7.46, 38.22], [0.49, 2.09, 38.24], [-3.91, 2.14, 37.72], [4.01, 6.71, 37.72], [0.29, 4.76, 36.82], [3.17, 5.1, 36.92], [-0.64, 1.46, 35.91], [0.94, 7.53, 35.83], [-2.16, 2.6, 35.11], [0.08, 5.77, 35.11], [1.86, 5.24, 34.49], [-8.65, 12.01, 34.54], [0.78, 1.92, 33.41], [-2.14, 1.46, 33.4], [-0.81, 3.04, 32.76], [1.58, 6.13, 32.53], [3.51, 5.7, 31.92], [0.72, 4.38, 32.1], [1.03, 7.13, 30.93], [-0.54, 2.13, 30.92], [0.96, 3.66, 30.02], [3.02, 6.84, 30.34], [-8.6, 12.5, 29.63], [2.19, 5.06, 29.81], [-5.89, 10.31, 40.84], [-7.62, 4.9, 40.67], [-7.37, 11.04, 39.97], [-4.11, 9.79, 40.0], [-2.3, 8.96, 39.58], [-5.04, 7.96, 39.49], [-4.53, 10.63, 38.22], [-6.24, 5.26, 38.24], [-10.63, 5.31, 37.72], [-2.71, 9.88, 37.72], [-6.43, 7.93, 36.82], [-3.55, 8.27, 36.92], [-7.36, 4.63, 35.91], [-5.78, 10.7, 35.83], [-8.88, 5.77, 35.11], [-6.64, 8.93, 35.11], [-4.84, 8.36, 34.54], [-1.93, 8.85, 34.47], [-5.91, 5.21, 33.32], [-8.9, 4.6, 33.4], [-7.59, 6.07, 32.84], [-5.29, 9.12, 32.6], [-3.43, 8.81, 31.83], [-6.11, 7.53, 32.0], [-5.48, 10.19, 30.77], [-7.36, 5.04, 31.01], [-6.11, 6.31, 29.93], [-3.55, 9.84, 29.96], [-2.0, 8.88, 29.66], [-4.75, 7.5, 29.36], [-11.49, 8.72, 40.84], [-8.74, 9.65, 40.67], [0.47, 3.11, 39.97], [-9.71, 8.21, 40.0], [-7.9, 7.38, 39.58], [-10.64, 6.37, 39.49], [-10.13, 9.04, 38.22], [-7.36, 10.02, 38.24], [1.69, 3.72, 37.72], [-8.31, 8.3, 37.72], [-12.03, 6.34, 36.82], [-9.15, 6.68, 36.92], [-8.48, 9.38, 35.91], [-11.38, 9.11, 35.83], [-10.0, 10.52, 35.11], [-12.24, 7.35, 35.11], [-10.47, 6.8, 34.5], [-7.54, 7.27, 34.51], [-7.01, 9.91, 33.26], [-10.02, 9.39, 33.4], [-8.63, 10.89, 32.83], [-10.8, 7.67, 32.55], [-8.84, 7.33, 31.97], [-11.65, 6.03, 32.05], [-11.21, 8.77, 30.89], [-8.32, 10.05, 30.85], [-6.91, 11.5, 29.95], [-9.19, 8.4, 30.33], [-7.64, 7.45, 29.61], [-10.13, 6.63, 29.74], [-4.77, 5.55, 40.84], [-2.02, 6.48, 40.67], [-6.25, 6.28, 39.97], [-2.99, 5.04, 40.0], [-1.18, 4.21, 39.58], [-3.92, 3.2, 39.49], [-3.41, 5.87, 38.22], [-0.64, 6.85, 38.24], [-5.03, 6.89, 37.72], [-1.59, 5.13, 37.72], [-5.31, 3.17, 36.82], [-2.43, 3.51, 36.92], [-1.76, 6.21, 35.91], [-4.66, 5.94, 35.83], [-3.28, 7.35, 35.11], [-5.52, 4.18, 35.11], [-3.68, 3.62, 34.54], [-0.77, 4.06, 34.58], [-0.34, 6.65, 33.4], [-3.29, 6.2, 33.39], [-2.03, 7.72, 32.73], [-4.18, 4.45, 32.69], [-2.23, 4.13, 32.09], [-5.03, 2.77, 32.05], [-4.48, 5.35, 30.87], [-1.87, 6.72, 30.98], [-0.15, 8.44, 30.04], [-2.46, 5.12, 30.09], [-0.6, 4.7, 29.95], [-3.19, 3.24, 29.98]], "largest_force_eV_per_A": 0.05}, "notes_on_the_results": {"warnings": ["The Fermi level has reached r²SCAN's own valence band, whose carriers hold it back, so the barriers are less sure. The edges are read just behind the relaxed atoms.", "A negative barrier's size isn't reliable, since the edges were corrected after the charge had settled, and the k-mesh misses the band's extremum. It means that there is little or no barrier, and that the other is about the gap.", "The crystals have begun to react or mix, and the values include that. These atoms have lost at least half of their shortest bonds to their own crystal, and are bonded to the other: 1 O of TaO₂ (from Ta to Sc).", "In the joined cell, through much of the slab of TaO₂, some distances between neighbours have changed by about 0.3 Å beyond any strain, so it may no longer have the structure that is named."]}, "run_times": ["structure search with the learned potential PET-MAD and D3 (240 atoms): 622 s on 16 vCPUs (AMD EPYC).", "r²SCAN+rVV10 potentials and edges of a bulk crystal in our DFT code (3 atoms): 5 s on 16 vCPUs (AMD EPYC).", "HSE06 band edges of a bulk crystal in our DFT code (3 atoms): 10 s on 16 vCPUs (AMD EPYC).", "r²SCAN+rVV10 relaxation of a slab in our DFT code, 4 runs (120 to 240 atoms): 289 to 3,913 s each on 16 vCPUs (AMD EPYC, Intel Xeon).", "r²SCAN+rVV10 single point of a slab in our DFT code (240 atoms): 269 s on 60 vCPUs (Intel Xeon).", "r²SCAN+rVV10 single point of a slab in our DFT code, 2 runs (120 atoms): 71 to 134 s each on 16 vCPUs (AMD EPYC, Intel Xeon)."]}